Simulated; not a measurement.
{"material": "amorphous Si₇₆Mg₁₇Ti₇ oxide", "family": "silicate, aluminate and oxynitride glasses", "design": {"Al": 0, "Mg": 17, "Sr": 0, "La": 0, "Y": 0, "Sc": 0, "Ta": 0, "Ti": 7, "nitrogen": 0}, "nominal_atomic_percent": {"Si": 26.86, "Mg": 6.01, "Ti": 2.47, "O": 64.66}, "method": "One small cell of this glass, which a learned potential quenched from the melt. r²SCAN in the DFT code relaxed the atoms without spin, in a cell whose volume the potential had set, and HSE06 was run on the result. A gap lies between a cell's highest filled and lowest empty levels at Γ, so tail and defect states count. The formation energy is from the elements' crystals and O₂ and N₂ molecules, with no correction. The quench is many orders of magnitude faster than any real melt's, and the glass has no hydrogen or pores, so a deposited film may be denser or lighter. This composition may crystallise or unmix when it is really melted.", "check_against_measurements": "None of these values has been checked against measurements.", "atoms_in_the_cell": {"Mg": 5, "O": 53, "Si": 22, "Ti": 2}, "shows_crystalline_order": false, "formation_energy_ev_per_atom": -2.904, "r2scan_gap_ev": 2.614, "hse06_gap_ev": 3.987, "relaxation": {"converged": true, "steps": 6, "energy_change_ev": -0.144, "largest_force_left_ev_per_angstrom": 0.065}, "structure_from_the_learned_potential": {"cubic_cell_side_angstrom": 10.621, "positions_angstrom": {"Mg": [[7.658, 5.845, 2.647], [5.876, 5.227, 7.796], [6.371, 8.437, 10.154], [9.886, 2.518, 4.604], [5.648, 6.166, 4.761]], "O": [[7.257, 5.115, 4.463], [3.2, 2.93, 7.489], [6.875, 1.953, 2.637], [4.248, 8.485, 8.417], [0.201, 6.765, 6.493], [1.87, 8.844, 7.125], [2.013, 9.263, 9.52], [2.938, 6.706, 2.527], [7.977, 4.156, 1.582], [5.51, 3.443, 1.08], [5.182, 4.759, 9.415], [0.142, 9.17, 5.271], [0.399, 10.513, 3.077], [1.001, 2.306, 8.709], [9.187, 8.659, 2.552], [4.004, 5.301, 4.458], [6.47, 9.941, 2.471], [7.548, 4.789, 7.13], [4.323, 9.068, 3.432], [0.888, 5.17, 0.766], [9.79, 8.892, 7.686], [1.072, 4.175, 6.673], [0.422, 1.244, 5.352], [7.821, 2.694, 5.563], [6.744, 8.643, 7.861], [4.859, 8.159, 1.106], [7.9, 7.682, 0.397], [9.452, 6.234, 1.869], [10.217, 2.832, 0.238], [6.208, 0.734, 4.831], [9.621, 4.547, 5.393], [2.919, 6.669, 10.586], [4.719, 9.181, 5.974], [6.306, 7.275, 3.192], [3.176, 3.98, 0.35], [7.802, 0.481, 6.95], [2.313, 8.956, 1.344], [7.411, 10.129, 9.804], [9.452, 0.854, 9.344], [2.802, 7.624, 4.958], [8.544, 0.327, 3.783], [9.011, 0.285, 1.259], [5.409, 6.73, 6.658], [1.908, 4.858, 8.926], [2.5, 10.265, 4.767], [7.42, 2.011, 0.067], [1.302, 5.581, 4.42], [3.503, 0.31, 7.965], [10.531, 8.477, 0.365], [0.929, 0.47, 0.193], [10.291, 3.423, 2.956], [5.567, 1.903, 7.094], [4.558, 2.146, 9.573]], "Si": [[3.543, 9.054, 4.828], [4.214, 1.778, 8.026], [1.214, 9.474, 0.259], [9.292, 7.717, 1.196], [7.992, 4.375, 5.683], [4.637, 3.608, 10.354], [2.903, 9.435, 8.226], [0.883, 10.515, 4.674], [0.184, 1.657, 9.954], [8.285, 0.686, 10.514], [6.988, 2.915, 1.355], [3.231, 7.614, 1.241], [5.583, 8.568, 2.587], [6.961, 0.565, 3.417], [2.207, 5.186, 10.494], [2.776, 6.223, 4.082], [5.303, 8.24, 7.173], [0.418, 5.329, 5.754], [6.819, 1.49, 6.138], [1.772, 3.551, 7.972], [0.364, 8.385, 6.663], [9.496, 10.224, 2.651]], "Ti": [[10.039, 4.247, 1.476], [8.251, 9.792, 8.062]]}}, "structure_relaxed_by_dft": {"cubic_cell_side_angstrom": 10.621, "positions_angstrom": {"Mg": [[7.678, 5.834, 2.647], [5.921, 5.286, 7.836], [6.348, 8.53, 10.197], [9.979, 2.591, 4.603], [5.651, 6.134, 4.76]], "O": [[7.269, 5.094, 4.456], [3.212, 2.938, 7.492], [6.887, 1.942, 2.62], [4.263, 8.492, 8.424], [0.195, 6.768, 6.534], [1.863, 8.862, 7.134], [2.035, 9.239, 9.539], [2.97, 6.672, 2.563], [7.978, 4.158, 1.584], [5.51, 3.437, 1.07], [5.174, 4.746, 9.405], [0.153, 9.147, 5.252], [0.374, 10.487, 3.061], [1.041, 2.303, 8.735], [9.14, 8.63, 2.547], [3.99, 5.293, 4.542], [6.455, 9.922, 2.458], [7.557, 4.795, 7.131], [4.314, 9.051, 3.447], [0.911, 5.148, 0.775], [9.773, 8.916, 7.661], [1.065, 4.157, 6.681], [0.394, 1.226, 5.335], [7.819, 2.697, 5.568], [6.744, 8.684, 7.849], [4.849, 8.159, 1.119], [7.874, 7.737, 0.359], [9.433, 6.24, 1.782], [10.208, 2.803, 0.263], [6.201, 0.734, 4.807], [9.629, 4.554, 5.402], [2.957, 6.629, 10.612], [4.672, 9.204, 5.989], [6.297, 7.253, 3.188], [3.17, 3.923, 0.318], [7.804, 0.46, 6.897], [2.277, 8.905, 1.365], [7.412, 10.184, 9.772], [9.478, 0.843, 9.341], [2.792, 7.625, 4.97], [8.519, 0.282, 3.778], [8.994, 0.263, 1.259], [5.453, 6.763, 6.66], [1.911, 4.865, 8.927], [2.481, 10.288, 4.763], [7.441, 2.027, 0.058], [1.301, 5.583, 4.453], [3.477, 0.315, 7.976], [10.498, 8.524, 0.351], [0.954, 0.466, 0.198], [10.316, 3.496, 2.941], [5.565, 1.871, 7.08], [4.597, 2.131, 9.552]], "Si": [[3.506, 9.058, 4.831], [4.209, 1.776, 8.022], [1.211, 9.47, 0.268], [9.262, 7.736, 1.164], [8.0, 4.38, 5.694], [4.639, 3.59, 10.34], [2.903, 9.433, 8.241], [0.864, 10.512, 4.651], [0.207, 1.658, 9.968], [8.315, 0.71, 10.503], [6.992, 2.921, 1.34], [3.216, 7.581, 1.27], [5.571, 8.552, 2.601], [6.957, 0.552, 3.389], [2.22, 5.156, 10.502], [2.785, 6.206, 4.127], [5.298, 8.269, 7.159], [0.423, 5.337, 5.784], [6.806, 1.494, 6.109], [1.789, 3.556, 7.987], [0.363, 8.391, 6.658], [9.466, 10.193, 2.655]], "Ti": [[10.038, 4.276, 1.457], [8.243, 9.816, 8.048]]}}, "run_times": ["a learned potential's quench at 7 K/ps in LAMMPS, 4 melts to a run, 4 runs (399 atoms): 3,603 to 5,520 s each on 4 vCPUs (AMD EPYC).", "a learned potential's quench of 6 small cells in LAMMPS (79 atoms): 245 s on 4 vCPUs (AMD EPYC).", "r²SCAN relaxation, 6 runs (79 to 82 atoms): 31 to 145 s each on 16 vCPUs (AMD EPYC, Intel Xeon).", "r²SCAN single point, 6 runs (79 to 82 atoms): 5 to 26 s each on 16 vCPUs (AMD EPYC, Intel Xeon).", "HSE06 single point, 6 runs (79 to 82 atoms): 13 to 26 s each on 16 vCPUs (AMD EPYC, Intel Xeon)."]}